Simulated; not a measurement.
{"material": "Fm-3m Th(110) on C2/m BiSe₂(100)", "family": "metals on semiconductors and insulators", "design": {"substrate": "BiSe2", "film": "Th", "fit": 1}, "method": "One abrupt interface between two stoichiometric slabs in vacuum, at 0 K, with the film strained to the substrate. Indices are on the axes of each space group's standard setting. Each crystal was relaxed beforehand in r²SCAN+rVV10 in VASP. The learned potential PET-MAD ranked its faces and endings, and with D3 chose the arrangement, and but for magnetic metals and some other magnets set the film's thinning and inner displacements and each slab's far face, which DFT holds as they are. r²SCAN+rVV10 in our DFT code (PAW, 480 eV, dipole correction) relaxed up to 6 Å on each side of the interface, and the same atoms of each slab alone, for up to three pairs of endings. The values are those of the pair with the highest work of separation less the cost of its two cuts, which is the potential's less what the bare slabs gain in DFT. Band edges are those of the unstrained bulk crystals in HSE06, plus any spin–orbit shift, lined up by the atoms' potentials in each slab's middle, and followed to the interface along any field there. The spin–orbit shifts of BiSe₂ are HSE06's own, on that build. They're how far the whole zone's edges move, against the mean potential, when the coupling is turned on.", "check_against_measurements": {"summary": "The barriers were compared with published measurements on 249 pairs, whatever face was measured and with a pair's two barriers related by its measured gap, and were 0.45 eV off for electrons and 0.53 for holes (root mean square), with the largest misses on wide gaps. Their differences between two substrates under one metal beat predicting none, though for electrons only narrowly without the gaps of over 5 eV, but those between two metals on one substrate didn't: they were 0.44 eV off against 0.38, though 70% of those measured at 0.2 eV or more had the right sign. The works were compared with those of 62 pairs, mostly from liquid drops on ceramics or glass and then raised by 28% (the median by which the solid metals' calculated surface energies exceed their liquids' measured surface tensions), and were 0.76 J/m² too high on average, most of all on nitrides, SiC and diamond, and their differences were worse than predicting none (1.04 against 0.54 J/m²). The dipole is unchecked. Where two metals' barriers were calculated to differ by 0.65 eV or more, the measured difference was typically a third of that, so a ranking of metals is the calculation's, and may not hold in real contacts. The 25 electron barriers that were calculated at 0.6 eV or less, with 1.5 eV or more for holes, were 0.5 eV too low on average. About a fifth of the library was added after this comparison: most of its magnets, ordered alloys and semimetals, every crystal of over 24 atoms, and those with Pr, Nd or a noble gas. Eleven electron barriers with those metals, seven of them Cr's, were then 0.77 eV off, or 0.43 without Cr on BN, which was 2.2 eV too low. Three more were stopped unfinished.", "properties": {"electron barrier": {"bar": "missed, with an error in a change of substrate of 0.63 eV, against a bar of 0.40 and 1.31 for predicting no change", "least_change_taken_as_resolved": "0.65 eV"}, "hole barrier": {"bar": "missed, with an error in a change of substrate of 0.80 eV, against a bar of 0.40 and 1.71 for predicting no change", "least_change_taken_as_resolved": "0.8 eV"}}, "failed": {"a barrier's change between two metals on one substrate": "an error of 0.44 eV, against a bar of 0.40 and 0.38 for predicting no change", "work of separation": "an error in a change of 1.04 J/m², against a bar of 0.45 and 0.54 for predicting no change"}}, "known_limit": "Against measurements of liquid metals on crystals with a gap, this method's works of separation did worse than predicting no change. They are those of ideal, clean faces, and can be many times the measured ones, above all on diamond, SiC and nitrides. Our DFT code often warns that a k-mesh, which is shifted off Γ, lacks the crystal's symmetry. For 107 bulk crystals with that warning, the HSE06 gaps were within 0.1 eV of VASP's. Its effect on the slabs is untested.", "warnings": ["Nothing tests how far the two crystals would react in time, or whether this interface could be grown. Other faces, endings or oxygen contents can give very different values."], "caution": "Some of these results are doubtful; see the notes after them.", "substrate": {"formula": "BiSe2", "space_group": "C2/m", "lattice_lengths_A": [16.756, 4.162, 12.138], "face": "(100)", "cells_in_the_ending": 1, "outer_planes_before_relaxing": "BiSe, Se at 0.7 Å, Bi at 1.3 Å, Se at 1.7 Å", "on_the_relaxed_bare_face": "each element's outermost atom lies at a depth of 0.0 Å for Se and 0.7 Å for Bi", "hse06_gap_eV": 0.7, "r2scan_rvv10_gap_without_spin_orbit_coupling_eV": 1.05, "spin_orbit_coupling_included": true, "bare_ionisation_energy_eV": 5.83, "bare_electron_affinity_eV": 5.13}, "film": {"formula": "Th", "space_group": "Fm-3m", "lattice_lengths_A": [5.022, 5.022, 5.022], "face": "(110)", "cells_in_the_ending": 1, "outer_planes_before_relaxing": "Th, Th at 1.8 Å", "note": "The lattice lengths are the unstrained crystal's, and the bare levels the strained film's.", "bare_work_function_eV": 3.19}, "fit": "6 cells of Th(110) on 2 of BiSe₂(100), with [1-1-1] along [010], in 101.0 Å² and 138 atoms; the film is strained by −1.3% and −4.3% in the plane", "values": {"electron_barrier_eV": 0.07, "hole_barrier_eV": 0.64, "work_of_separation_J_per_m2": 2.97, "shortest_distance_across_A": 2.81, "interface_dipole_eV": -2.01}, "standard_errors": {}, "definitions": {"electron_barrier_eV": "The substrate's conduction edge less the Fermi level.", "hole_barrier_eV": "The Fermi level less the substrate's valence edge.", "work_of_separation_J_per_m2": "The energy to part the interface into two relaxed slabs, with the film still strained.", "shortest_distance_across_A": "The shortest distance between an atom of the substrate and one of the film.", "interface_dipole_eV": "How far joining raises the film's levels against the substrate's, from where a common vacuum level puts them."}, "search": ["the learned potential PET-MAD, with D3's dispersion, relaxed 32 placings, and has a work of separation of 3.03 J/m² for this one", "BiSe₂ ends, before relaxing and in one cell of its face, in BiSe, Se at 0.7 Å, Bi at 1.3 Å, Se at 1.7 Å"], "other_endings": [], "bonding": "shortest distance across 2.81 Å (Th–Se, the film's atom first); contacts within 1.17 times their covalent radii and 0.7 Å of both atoms' shortest: Th–Se 20.8 per nm² at 2.81–3.28 Å, Th–Bi 12.9 per nm² at 3.09–3.58 Å", "structure": {"cell_A": [[8.324, 0.0, 0.0], [0.0, 12.138, 0.0], [0.0, 0.0, 51.84]], "symbols": "Se Bi Se Bi Se Se Se Se Bi Se Bi Se Se Bi Se Bi Se Se Se Se Bi Se Bi Se Se Bi Se Bi Se Se Se Se Bi Se Bi Se Se Bi Se Bi Se Se Se Se Bi Se Bi Se Se Bi Se Bi Se Se Se Se Bi Se Bi Se Se Bi Se Bi Se Se Se Se Bi Se Bi Se Se Bi Se Bi Se Se Se Se Bi Se Bi Se Se Bi Se Bi Se Se Se Se Bi Se Bi Se Th Th Th Th Th Th Th Th Th Th Th Th Th Th Th Th Th Th Th Th Th Th Th Th Th Th Th Th Th Th Th Th Th Th Th Th Th Th Th Th Th Th", "substrate_atoms": 96, "positions_from_the_learned_potential_A": [[0.02, 0.5, 6.78], [1.55, 4.27, 7.52], [2.45, 6.6, 7.99], [2.11, 12.07, 8.57], [4.18, 9.94, 8.74], [7.75, 4.07, 9.39], [4.18, 1.92, 10.38], [0.01, 8.91, 10.89], [2.1, 6.9, 11.27], [2.04, 11.71, 11.97], [2.08, 2.25, 12.51], [0.0, 5.17, 12.66], [2.08, 8.13, 13.74], [4.16, 11.06, 13.89], [0.0, 1.59, 14.46], [0.0, 6.49, 15.05], [2.08, 4.43, 15.39], [2.08, 11.27, 16.04], [2.08, 9.09, 17.01], [2.08, 3.79, 17.66], [0.0, 1.73, 18.0], [4.16, 6.63, 18.59], [0.0, 9.29, 19.16], [2.08, 0.08, 19.31], [0.0, 3.04, 20.4], [2.08, 5.97, 20.55], [2.08, 8.64, 21.12], [2.08, 1.4, 21.71], [4.16, 11.47, 22.05], [0.0, 6.18, 22.7], [4.16, 4.0, 23.67], [0.0, 10.84, 24.32], [2.08, 8.78, 24.66], [2.08, 1.54, 25.25], [2.08, 4.2, 25.82], [0.0, 7.13, 25.97], [2.08, 10.09, 27.05], [4.16, 0.88, 27.2], [8.32, 3.54, 27.73], [8.27, 8.5, 28.25], [2.06, 6.34, 28.61], [2.06, 1.42, 29.3], [2.87, 12.08, 31.01], [2.22, 4.84, 30.44], [7.86, 4.4, 31.26], [3.38, 7.82, 31.79], [1.22, 9.9, 31.14], [2.18, 2.86, 33.51], [4.18, 0.5, 6.78], [5.72, 4.27, 7.52], [6.61, 6.6, 7.99], [6.27, 12.07, 8.57], [0.02, 9.94, 8.74], [3.59, 4.07, 9.39], [0.01, 1.92, 10.38], [4.17, 8.91, 10.89], [6.26, 6.9, 11.27], [6.21, 11.71, 11.97], [6.24, 2.25, 12.51], [4.16, 5.17, 12.66], [6.24, 8.13, 13.74], [8.32, 11.06, 13.89], [4.16, 1.59, 14.46], [4.16, 6.49, 15.05], [6.24, 4.43, 15.39], [6.24, 11.27, 16.04], [6.24, 9.09, 17.01], [6.24, 3.79, 17.66], [4.16, 1.73, 18.0], [8.32, 6.63, 18.59], [4.16, 9.29, 19.16], [6.24, 0.08, 19.31], [4.16, 3.04, 20.4], [6.24, 5.97, 20.55], [6.24, 8.64, 21.12], [6.24, 1.4, 21.71], [8.32, 11.47, 22.05], [4.16, 6.18, 22.7], [8.32, 4.0, 23.67], [4.16, 10.84, 24.32], [6.24, 8.78, 24.66], [6.24, 1.54, 25.25], [6.24, 4.2, 25.82], [4.16, 7.13, 25.97], [6.24, 10.09, 27.05], [8.32, 0.88, 27.2], [4.27, 3.55, 27.75], [4.12, 8.41, 28.38], [6.18, 6.54, 29.04], [6.38, 0.84, 29.54], [6.85, 10.81, 30.51], [7.16, 7.12, 31.16], [5.14, 4.34, 32.85], [0.13, 7.68, 33.92], [4.17, 10.46, 33.49], [7.35, 1.13, 33.16], [4.98, 1.8, 45.06], [4.98, 10.89, 43.39], [2.21, 11.91, 41.62], [4.99, 10.9, 39.91], [2.16, 11.77, 37.94], [5.01, 10.76, 36.6], [1.66, 0.09, 33.82], [4.98, 7.87, 45.06], [4.98, 4.82, 43.39], [2.21, 5.84, 41.62], [4.99, 4.83, 39.91], [2.09, 5.88, 37.95], [4.82, 4.79, 36.26], [2.17, 5.73, 33.22], [7.75, 3.82, 45.06], [7.75, 0.78, 43.39], [4.99, 1.79, 41.62], [7.77, 0.78, 39.91], [4.94, 1.78, 38.16], [7.59, 0.67, 36.35], [4.77, 1.53, 34.38], [7.75, 9.89, 45.06], [7.75, 6.85, 43.39], [4.99, 7.86, 41.62], [7.77, 6.85, 39.91], [4.82, 7.77, 38.11], [7.54, 6.76, 36.57], [5.4, 7.4, 33.71], [2.2, 5.85, 45.06], [2.2, 2.8, 43.39], [7.76, 3.82, 41.62], [2.22, 2.81, 39.91], [7.67, 3.77, 38.21], [2.11, 2.72, 36.55], [7.8, 3.72, 34.6], [2.2, 11.91, 45.06], [2.2, 8.87, 43.39], [7.76, 9.89, 41.62], [2.22, 8.88, 39.91], [7.83, 9.78, 38.06], [2.24, 8.79, 35.83], [7.28, 10.37, 33.56]], "relaxed_positions_A": [[0.02, 0.5, 6.78], [1.55, 4.27, 7.52], [2.45, 6.6, 7.99], [2.11, 12.07, 8.57], [4.18, 9.94, 8.74], [7.75, 4.07, 9.39], [4.18, 1.92, 10.38], [0.01, 8.91, 10.89], [2.1, 6.9, 11.27], [2.04, 11.71, 11.97], [2.08, 2.25, 12.51], [0.0, 5.17, 12.66], [2.08, 8.13, 13.74], [4.16, 11.06, 13.89], [0.0, 1.59, 14.46], [0.0, 6.49, 15.05], [2.08, 4.43, 15.39], [2.08, 11.27, 16.04], [2.08, 9.09, 17.01], [2.08, 3.79, 17.66], [0.0, 1.73, 18.0], [4.16, 6.63, 18.59], [0.0, 9.29, 19.16], [2.08, 0.08, 19.31], [0.0, 3.04, 20.4], [2.08, 5.97, 20.55], [2.08, 8.64, 21.12], [2.08, 1.4, 21.71], [4.16, 11.47, 22.05], [0.0, 6.18, 22.7], [4.16, 4.0, 23.67], [0.0, 10.84, 24.32], [2.08, 8.78, 24.66], [2.08, 1.54, 25.25], [2.08, 4.2, 25.82], [0.0, 7.13, 25.97], [2.08, 10.09, 27.05], [4.16, 0.88, 27.2], [8.31, 3.55, 27.71], [8.26, 8.52, 28.26], [2.05, 6.34, 28.58], [2.06, 1.44, 29.31], [2.92, 12.17, 31.08], [2.22, 4.83, 30.4], [7.89, 4.36, 31.23], [3.44, 7.86, 31.69], [1.22, 10.01, 31.17], [2.12, 2.95, 33.5], [4.18, 0.5, 6.78], [5.72, 4.27, 7.52], [6.61, 6.6, 7.99], [6.27, 12.07, 8.57], [0.02, 9.94, 8.74], [3.59, 4.07, 9.39], [0.01, 1.92, 10.38], [4.17, 8.91, 10.89], [6.26, 6.9, 11.27], [6.21, 11.71, 11.97], [6.24, 2.25, 12.51], [4.16, 5.17, 12.66], [6.24, 8.13, 13.74], [8.32, 11.06, 13.89], [4.16, 1.59, 14.46], [4.16, 6.49, 15.05], [6.24, 4.43, 15.39], [6.24, 11.27, 16.04], [6.24, 9.09, 17.01], [6.24, 3.79, 17.66], [4.16, 1.73, 18.0], [8.32, 6.63, 18.59], [4.16, 9.29, 19.16], [6.24, 0.08, 19.31], [4.16, 3.04, 20.4], [6.24, 5.97, 20.55], [6.24, 8.64, 21.12], [6.24, 1.4, 21.71], [8.32, 11.47, 22.05], [4.16, 6.18, 22.7], [8.32, 4.0, 23.67], [4.16, 10.84, 24.32], [6.24, 8.78, 24.66], [6.24, 1.54, 25.25], [6.24, 4.2, 25.82], [4.16, 7.13, 25.97], [6.24, 10.09, 27.05], [8.32, 0.88, 27.2], [4.26, 3.55, 27.73], [4.13, 8.4, 28.39], [6.2, 6.54, 29.04], [6.4, 0.84, 29.53], [6.75, 10.81, 30.56], [7.26, 7.09, 31.16], [5.12, 4.51, 32.85], [0.24, 7.86, 33.94], [4.08, 10.48, 33.56], [7.31, 1.27, 33.09], [4.91, 1.81, 45.1], [4.91, 10.9, 43.43], [2.15, 11.92, 41.66], [4.92, 10.91, 39.95], [2.12, 11.88, 38.0], [4.95, 10.94, 36.57], [1.61, 0.17, 33.88], [4.91, 7.88, 45.1], [4.91, 4.83, 43.43], [2.15, 5.85, 41.66], [4.92, 4.84, 39.95], [2.11, 5.88, 37.97], [4.84, 4.97, 36.28], [2.17, 5.82, 33.15], [7.68, 3.83, 45.1], [7.69, 0.79, 43.43], [4.92, 1.81, 41.66], [7.7, 0.8, 39.95], [4.91, 1.85, 38.16], [7.65, 0.67, 36.29], [4.73, 1.65, 34.3], [7.68, 9.9, 45.1], [7.69, 6.86, 43.43], [4.92, 7.87, 41.66], [7.7, 6.86, 39.95], [4.85, 7.87, 38.06], [7.64, 6.79, 36.55], [5.48, 7.6, 33.71], [2.14, 5.86, 45.1], [2.14, 2.81, 43.43], [7.7, 3.83, 41.66], [2.15, 2.82, 39.95], [7.67, 3.74, 38.22], [2.09, 2.83, 36.52], [7.74, 3.81, 34.54], [2.14, 11.92, 45.1], [2.14, 8.88, 43.43], [7.7, 9.9, 41.66], [2.15, 8.89, 39.95], [7.75, 9.86, 38.06], [2.16, 8.9, 36.13], [7.25, 10.49, 33.61]], "largest_force_eV_per_A": 0.078}, "notes_on_the_results": {"warnings": ["The joined cell has rearranged, moving an atom of Bi in BiSe₂ by 2.2 Å and an atom of Th in Th by 1.3 Å, and another search could end elsewhere.", "The crystals have begun to react or mix, and the values include that. These atoms have lost at least half of their shortest bonds to their own crystal, and are bonded to the other: 2 Se of BiSe₂ (from Bi to Th).", "Alone, the slab of BiSe₂ has rearranged, moving an atom of Se by 2.4 Å. Its bare levels are that slab's, and the work is measured against it.", "The comparison with measurements had no search of the whole zone, and took every spin–orbit shift from r²SCAN, so it doesn't test how the edges of BiSe₂ are found here."]}, "run_times": ["structure search with the learned potential PET-MAD and D3 (138 atoms): 459 s on 16 vCPUs (AMD EPYC).", "r²SCAN+rVV10 potentials and edges of a bulk crystal in our DFT code (12 atoms): 14 s on 16 vCPUs (AMD EPYC).", "HSE06 band edges of a bulk crystal in our DFT code (12 atoms): 15 s on 16 vCPUs (AMD EPYC).", "r²SCAN+rVV10 relaxation of a slab in our DFT code, 3 runs (42 to 138 atoms): 143 to 1,633 s each on 16 vCPUs (AMD EPYC, Intel Xeon).", "r²SCAN+rVV10 single point of a slab in our DFT code (138 atoms): 290 s on 60 vCPUs (Intel Xeon).", "r²SCAN+rVV10 single point of a slab in our DFT code, 2 runs (42 to 96 atoms): 149 to 432 s each on 16 vCPUs (Intel Xeon).", "HSE06 band edges of BiSe₂, at listed points and over the zone, in our DFT code (12 atoms): 23 s on 16 vCPUs (AMD EPYC).", "HSE06 band edges of BiSe₂ over the zone, without and with spin–orbit coupling, each started from r²SCAN, in our DFT code (12 atoms): 514 s on 16 vCPUs (Intel Xeon)."]}